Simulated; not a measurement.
{"formula": "NiPd3Sb8", "space_group": "R-3", "property": "Bader charges", "method": {"name": "r²SCAN, with Bader's analysis of the density", "program": "our DFT code", "known_error": "In our tests on over 100 crystals, our DFT code's and VASP's mean charges of an element differed by 0.01 e in the median, and by about 0.3 e at most, in perchlorates, where our DFT code's match a calculation with all the electrons."}, "notes": ["Sites are numbered by element in the order of the structure's list, and are given only where an element's atoms differ by 0.05 e or more.", "A Bader charge is not an oxidation state: in a salt it's usually smaller, and in an alloy it also counts how the atoms share the space.", "Our own script averages the atoms' charges, and gives any maximum of the density on a bond between two like atoms of a non-metal or metalloid to those atoms.", "Electrons between the atoms, as in an electride, count as an atom's unless the density has a maximum there.", "The values leave out spin–orbit coupling."], "structure": {"cell": {"a": 9.124, "c": 11.235}, "sites": [["Ni", "3a", 0, 0, 0], ["Pd", "9e", 0.5, 0, 0], ["Sb", "6c", 0, 0, 0.3744], ["Sb", "18f", 0.0022, 0.2439, 0.1215]], "relaxed_in": "r²SCAN", "starting_structure": "a guess, made by putting other elements into another crystal's structure, and relaxing or resizing it with learned potentials"}, "values": {"mean_charges_e": {"Ni": -0.25, "Pd": -0.54, "Sb": 0.23}, "charges_of_unlike_sites_e": {"Sb1": 0.28, "Sb2": 0.22}, "mean_basin_volumes_Å3": {"Ni": 14.4, "Pd": 19.7, "Sb": 24.6}}, "ground_state": {"method": "r²SCAN", "program": "our DFT code", "energy_above_hull_meV_per_atom": 13, "magnetic_order": "none"}, "run_times": {"this_property": ["Our DFT code, r²SCAN single point with Bader charges (12 atoms, 432 k-points): 15 s on 16 vCPUs (AMD EPYC)."]}}